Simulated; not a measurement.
{"formula": "W2GaSi3", "space_group": "P4mm", "property": "Bader charges", "method": {"name": "r²SCAN, with Bader's analysis of the density", "program": "our DFT code", "known_error": "In our tests on over 100 crystals, our DFT code's and VASP's mean charges of an element differed by 0.01 e in the median, and by about 0.3 e at most, in perchlorates, where our DFT code's match a calculation with all the electrons."}, "notes": ["Sites are numbered by element in the order of the structure's list, and are given only where an element's atoms differ by 0.05 e or more.", "A Bader charge is not an oxidation state: in a salt it's usually smaller, and in an alloy it also counts how the atoms share the space.", "Our own script averages the atoms' charges, and gives any maximum of the density on a bond between two like atoms of a non-metal or metalloid to those atoms.", "Electrons between the atoms, as in an electride, count as an atom's unless the density has a maximum there.", "The values leave out spin–orbit coupling."], "values": {"mean_charges_e": {"W": 0.14, "Ga": 0.11, "Si": -0.13}, "charges_of_unlike_sites_e": {"Si1": -0.11, "Si2": -0.08, "Si3": -0.19}, "mean_basin_volumes_Å3": {"W": 15.7, "Ga": 12.5, "Si": 13.1}}, "structure": {"cell": {"a": 3.217, "c": 8.035}, "sites": [["W", "1a", 0, 0, 0], ["W", "1b", 0.5, 0.5, 0.4825], ["Ga", "1a", 0, 0, 0.6633], ["Si", "1a", 0, 0, 0.3289], ["Si", "1b", 0.5, 0.5, 0.161], ["Si", "1b", 0.5, 0.5, 0.833]], "relaxed_in": "r²SCAN", "starting_structure": "a guess, made by putting other elements into another crystal's structure, and relaxing or resizing it with learned potentials"}, "ground_state": {"method": "r²SCAN", "program": "our DFT code", "energy_above_hull_meV_per_atom": 64, "magnetic_order": "none"}, "run_times": {"this_property": ["Our DFT code, r²SCAN single point with Bader charges (6 atoms, 1,014 k-points): 26 s on 4 vCPUs (AMD EPYC)."]}}